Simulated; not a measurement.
{"formula": "Ni5B2P", "space_group": "I4/mcm", "property": "Bader charges", "method": {"name": "r²SCAN, with Bader's analysis of the density", "program": "our DFT code", "known_error": "In our tests on over 100 crystals, our DFT code's and VASP's mean charges of an element differed by 0.01 e in the median, and by about 0.3 e at most, in perchlorates, where our DFT code's match a calculation with all the electrons."}, "notes": ["Sites are numbered by element in the order of the structure's list, and are given only where an element's atoms differ by 0.05 e or more.", "A Bader charge is not an oxidation state: in a salt it's usually smaller, and in an alloy it also counts how the atoms share the space.", "Our own script averages the atoms' charges, and gives any maximum of the density on a bond between two like atoms of a non-metal or metalloid to those atoms.", "Electrons between the atoms, as in an electride, count as an atom's unless the density has a maximum there."], "values": {"mean_charges_e": {"Ni": 0.2, "B": -0.27, "P": -0.47}, "charges_of_unlike_sites_e": {"Ni1": 0.12, "Ni2": 0.22}, "mean_basin_volumes_Å3": {"Ni": 9.4, "B": 7.1, "P": 12.4}}, "structure": {"cell": {"a": 5.361, "c": 10.249}, "sites": [["Ni", "4c", 0, 0, 0], ["Ni", "16l", 0.1728, 0.6728, 0.1405], ["B", "8h", 0.3797, 0.8797, 0], ["P", "4a", 0, 0, 0.25]], "relaxed_in": "r²SCAN", "starting_structure": "a guess, made by putting other elements into another crystal's structure, and relaxing or resizing it with learned potentials"}, "ground_state": {"method": "r²SCAN", "program": "our DFT code", "energy_above_hull_meV_per_atom": 32, "magnetic_order": "none"}, "run_times": {"this_property": ["Our DFT code, r²SCAN single point with Bader charges (16 atoms, 600 k-points): 66 s on 4 vCPUs (AMD EPYC)."]}}